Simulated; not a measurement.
{"formula": "Fr2Hg2F7", "space_group": "C2/m", "property": "Bader charges", "method": {"name": "r²SCAN, with Bader's analysis of the density", "program": "our DFT code", "known_error": "In our tests on over 100 crystals, our DFT code's and VASP's mean charges of an element differed by 0.01 e in the median, and by about 0.3 e at most, in perchlorates, where our DFT code's match a calculation with all the electrons."}, "notes": ["Sites are numbered by element in the order of the structure's list, and are given only where an element's atoms differ by 0.05 e or more.", "A Bader charge is not an oxidation state: in a salt it's usually smaller, and in an alloy it also counts how the atoms share the space.", "Our own script averages the atoms' charges, and gives any maximum of the density on a bond between two like atoms of a non-metal or metalloid to those atoms.", "Electrons between the atoms, as in an electride, count as an atom's unless the density has a maximum there.", "The values leave out spin–orbit coupling.", "The remaining notes are on the crystal's structure and ground state.", "Nearly all the compounds of Fr from which the hull is built are copies of like elements' compounds, so a missing competing phase is likelier than usual."], "caution": "The crystal's structure or ground state is in some doubt; see the notes after the results.", "structure": {"cell": {"a": 15.189, "b": 4.521, "c": 7.297, "beta": 114.71}, "sites": [["Fr", "4i", 0.4105, 0, 0.6414], ["Hg", "4i", 0.1526, 0, 0.9765], ["F", "2a", 0, 0, 0], ["F", "4i", 0.089, 0, 0.6711], ["F", "4i", 0.2156, 0, 0.2834], ["F", "4i", 0.3392, 0, 0.0225]], "relaxed_in": "r²SCAN", "starting_structure": "a guess, made by putting other elements into another crystal's structure, with its cell estimated from like compounds, by learned potentials and a fit to DFT's volumes"}, "values": {"mean_charges_e": {"Fr": 0.95, "Hg": 1.43, "F": -0.68}, "charges_of_unlike_sites_e": {"F1": -0.79, "F2": -0.66, "F3": -0.67, "F4": -0.66}, "mean_basin_volumes_Å3": {"Fr": 38.8, "Hg": 17.5, "F": 16.2}}, "ground_state": {"method": "r²SCAN", "program": "our DFT code", "energy_above_hull_meV_per_atom": 19, "magnetic_order": "none"}, "notes_on_the_results": {"notes": ["The remaining notes are on the crystal's structure and ground state.", "The crystal's relaxation began in space group P-1 with 11 atoms in the primitive cell, and ended within 0.03 Å of the higher symmetry of space group C2/m.", "By the formula's charges, there are holes on its Hg or its anions, which r²SCAN may spread too far. So the real crystal may have moments or a gap, as most other salts with such holes do in our calculations."]}, "run_times": {"this_property": ["Our DFT code, r²SCAN single point with Bader charges, with its SCF unconverged (11 atoms, 432 k-points, spin-polarised): 10 min on 16 vCPUs (Intel Xeon).", "Our DFT code, r²SCAN single point with Bader charges (11 atoms, 432 k-points, spin-polarised): 9.1 min on 32 vCPUs (Intel Xeon).", "Together these used 7.6 vCPU-hours."]}}